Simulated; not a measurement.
{"material": "Fm-3m Ir₂P(111) on I4₁/a CaWO₄(101)", "family": "metals on semiconductors and insulators", "design": {"substrate": "CaWO4", "film": "Ir2P", "fit": 1}, "method": "One abrupt interface between two stoichiometric slabs in vacuum, at 0 K, with the film strained to the substrate. Indices are on the axes of each space group's standard setting. Each crystal was relaxed beforehand in r²SCAN+rVV10 in VASP. The learned potential PET-MAD ranked its faces and endings, and with D3 chose the arrangement, and but for magnetic metals and some other magnets set the film's thinning and inner displacements and each slab's far face, which DFT holds as they are. r²SCAN+rVV10 in our DFT code (PAW, 480 eV, dipole correction) relaxed up to 6 Å on each side of the interface, and the same atoms of each slab alone, for up to three pairs of endings. The values are those of the pair with the highest work of separation less the cost of its two cuts, which is the potential's less what the bare slabs gain in DFT. Band edges are those of the unstrained bulk crystals in HSE06, plus any spin–orbit shift from r²SCAN in VASP, lined up by the atoms' potentials in each slab's middle, and followed to the interface along any field there.", "check_against_measurements": {"summary": "The barriers were compared with published measurements on 249 pairs, whatever face was measured and with a pair's two barriers related by its measured gap, and were 0.45 eV off for electrons and 0.53 for holes (root mean square), with the largest misses on wide gaps. Their differences between two substrates under one metal beat predicting none, though for electrons only narrowly without the gaps of over 5 eV, but those between two metals on one substrate didn't: they were 0.44 eV off against 0.38, though 70% of those measured at 0.2 eV or more had the right sign. The works were compared with those of 62 pairs, mostly from liquid drops on ceramics or glass and then raised by 28% (the median by which the solid metals' calculated surface energies exceed their liquids' measured surface tensions), and were 0.76 J/m² too high on average, most of all on nitrides, SiC and diamond, and their differences were worse than predicting none (1.04 against 0.54 J/m²). The dipole is unchecked. Where two metals' barriers were calculated to differ by 0.65 eV or more, the measured difference was typically a third of that, so a ranking of metals is the calculation's, and may not hold in real contacts. The 25 electron barriers that were calculated at 0.6 eV or less, with 1.5 eV or more for holes, were 0.5 eV too low on average. About a fifth of the library was added after this comparison: most of its magnets, ordered alloys and semimetals, every crystal of over 24 atoms, and those with Pr, Nd or a noble gas. Eleven electron barriers with those metals, seven of them Cr's, were then 0.77 eV off, or 0.43 without Cr on BN, which was 2.2 eV too low. Three more were stopped unfinished.", "properties": {"electron barrier": {"bar": "missed, with an error in a change of substrate of 0.63 eV, against a bar of 0.40 and 1.31 for predicting no change", "least_change_taken_as_resolved": "0.65 eV"}, "hole barrier": {"bar": "missed, with an error in a change of substrate of 0.80 eV, against a bar of 0.40 and 1.71 for predicting no change", "least_change_taken_as_resolved": "0.8 eV"}}, "failed": {"a barrier's change between two metals on one substrate": "an error of 0.44 eV, against a bar of 0.40 and 0.38 for predicting no change", "work of separation": "an error in a change of 1.04 J/m², against a bar of 0.45 and 0.54 for predicting no change"}}, "known_limit": "Against measurements of liquid metals on crystals with a gap, this method's works of separation did worse than predicting no change. They are those of ideal, clean faces, and can be many times the measured ones, above all on diamond, SiC and nitrides. Our DFT code often warns that a k-mesh, which is shifted off Γ, lacks the crystal's symmetry. For 107 bulk crystals with that warning, the HSE06 gaps were within 0.1 eV of VASP's. Its effect on the slabs is untested.", "warnings": ["Nothing tests how far the two crystals would react in time, or whether this interface could be grown. Other faces, endings or oxygen contents can give very different values."], "substrate": {"formula": "CaWO4", "space_group": "I4_1/a", "lattice_lengths_A": [5.222, 5.222, 11.258], "face": "(101)", "cells_in_the_ending": 1, "outer_planes_before_relaxing": "CaO, O at 0.5 Å, O at 0.8 Å, W at 1.2 Å", "on_the_relaxed_bare_face": "each element's outermost atom lies at a depth of 0.0 Å for O, 0.4 Å for Ca and 1.2 Å for W", "hse06_gap_eV": 5.58, "r2scan_rvv10_gap_without_spin_orbit_coupling_eV": 4.54, "spin_orbit_coupling_included": true, "bare_ionisation_energy_eV": 7.02, "bare_electron_affinity_eV": 1.44}, "film": {"formula": "Ir2P", "space_group": "Fm-3m", "lattice_lengths_A": [5.531, 5.531, 5.531], "face": "(111)", "cells_in_the_ending": 1, "outer_planes_before_relaxing": "Ir, P at 0.8 Å, Ir at 1.6 Å", "on_the_relaxed_bare_face": "each element's outermost atom lies at a depth of 0.0 Å for Ir and 0.7 Å for P", "note": "The lattice lengths are the unstrained crystal's, and the bare levels the strained film's.", "bare_work_function_eV": 5.0}, "fit": "5 cells of Ir₂P(111) on 2 of CaWO₄(101), with [1-21] along [11-1], in 64.8 Å² and 156 atoms; the film is strained by +2.5% and −4.5% in the plane and +1.9% along its normal", "values": {"electron_barrier_eV": 1.94, "hole_barrier_eV": 3.64, "work_of_separation_J_per_m2": 0.77, "shortest_distance_across_A": 2.23, "interface_dipole_eV": 1.62}, "standard_errors": {}, "definitions": {"electron_barrier_eV": "The substrate's conduction edge less the Fermi level.", "hole_barrier_eV": "The Fermi level less the substrate's valence edge.", "work_of_separation_J_per_m2": "The energy to part the interface into two relaxed slabs, with the film still strained.", "shortest_distance_across_A": "The shortest distance between an atom of the substrate and one of the film.", "interface_dipole_eV": "How far joining raises the film's levels against the substrate's, from where a common vacuum level puts them."}, "search": ["the learned potential PET-MAD, with D3's dispersion, relaxed 32 placings, and has a work of separation of 0.83 J/m² for this one", "CaWO₄ ends, before relaxing and in one cell of its face, in CaO, O at 0.5 Å, O at 0.8 Å, W at 1.2 Å", "Ir₂P ends, before relaxing and in one cell of its face, in Ir, P at 0.8 Å, Ir at 1.6 Å"], "other_endings": [], "bonding": "shortest distance across 2.23 Å (Ir–O, the film's atom first); contacts within 1.17 times their covalent radii and 0.7 Å of both atoms' shortest: Ir–O 4.6 per nm² at 2.23–2.31 Å, Ir–Ca 3.1 per nm² at 2.86–3.70 Å", "structure": {"cell_A": [[-2.611, 6.205, 0.0], [-7.833, -6.205, 0.0], [0.0, 0.0, 44.8]], "symbols": "Ca O O O W O O W O O O Ca Ca O O O W O O W O O O Ca Ca O O O W O O W O O O Ca Ca O O O W O O W O O O Ca Ca O O O W O O W O O O Ca Ca O O O W O O W O O O Ca Ca O O O W O O W O O O Ca Ca O O O W O O W O O O Ca Ir P Ir Ir P Ir Ir P Ir Ir P Ir Ir P Ir Ir P Ir Ir P Ir Ir P Ir Ir P Ir Ir P Ir Ir P Ir Ir P Ir Ir P Ir Ir P Ir Ir P Ir Ir P Ir Ir P Ir Ir P Ir Ir P Ir Ir P Ir", "substrate_atoms": 96, "positions_from_the_learned_potential_A": [[-2.55, 1.13, 7.17], [-6.3, -0.64, 6.75], [-1.96, 3.33, 7.18], [-7.1, -3.77, 7.67], [-2.65, 4.77, 7.94], [-9.09, -0.34, 8.28], [-1.23, 0.96, 9.0], [-7.81, -4.0, 9.27], [-6.11, -1.83, 9.49], [-8.67, -2.6, 9.99], [-3.9, 1.64, 10.37], [-7.84, -0.41, 10.43], [-2.61, 3.28, 11.59], [-1.26, 1.26, 11.67], [-9.63, -0.7, 12.07], [-7.01, -1.48, 12.43], [-7.83, -5.49, 12.8], [-3.96, 1.94, 13.13], [-9.09, -3.07, 13.66], [-7.83, -1.84, 13.99], [-0.82, 0.36, 14.36], [-8.65, -0.42, 14.72], [-6.57, -2.38, 15.14], [-2.61, 1.81, 15.17], [-2.61, 5.46, 16.36], [-9.09, -2.75, 16.39], [-4.4, 1.49, 16.81], [-1.79, 0.71, 17.17], [-7.83, -3.3, 17.54], [-6.57, -2.06, 17.87], [-9.09, -0.88, 18.39], [-2.61, 0.36, 18.72], [-8.65, -3.65, 19.09], [-3.43, 1.77, 19.46], [-6.6, -0.19, 19.9], [-2.62, 4.0, 19.87], [-7.83, -4.73, 21.06], [-9.15, -0.54, 21.16], [-6.99, -2.53, 21.57], [-1.79, 2.85, 21.87], [-7.84, -1.11, 22.24], [-1.43, 0.21, 22.59], [-3.95, 1.43, 23.22], [-2.62, 2.59, 23.43], [-8.62, -1.48, 23.77], [-3.41, 4.07, 23.96], [-1.53, 2.01, 24.76], [-5.12, -0.13, 24.44], [-7.77, 1.13, 7.17], [-1.08, -0.64, 6.75], [-4.57, -2.88, 7.18], [-4.49, 2.44, 7.67], [-5.26, -1.44, 7.94], [-3.87, -0.34, 8.28], [-6.45, 0.96, 9.0], [-5.2, 2.21, 9.27], [-3.5, 4.37, 9.49], [-3.45, -2.6, 9.99], [-6.51, -4.57, 10.37], [-2.61, -0.41, 10.43], [-5.22, -2.92, 11.59], [-6.48, 1.26, 11.67], [-4.4, -0.7, 12.07], [-4.4, 4.72, 12.43], [-5.22, 0.71, 12.8], [-6.57, -4.26, 13.13], [-6.48, 3.13, 13.66], [-2.61, -1.84, 13.99], [-6.04, 0.36, 14.36], [-3.43, -0.42, 14.72], [-3.96, 3.82, 15.14], [-7.83, 1.81, 15.17], [-5.22, -0.74, 16.36], [-3.87, -2.75, 16.39], [-7.01, -4.71, 16.81], [-7.01, 0.71, 17.17], [-5.22, 2.91, 17.54], [-3.96, 4.14, 17.87], [-3.87, -0.88, 18.39], [-7.83, 0.36, 18.72], [-6.04, 2.55, 19.09], [-6.04, -4.43, 19.46], [-1.36, -0.18, 19.89], [-5.22, -2.21, 19.91], [-5.23, 1.46, 21.07], [-3.92, -0.57, 21.19], [-4.43, 3.69, 21.44], [-4.41, -3.37, 22.05], [-2.59, -1.12, 22.25], [-6.57, 0.1, 22.64], [-6.49, -4.82, 23.32], [-5.13, -3.72, 23.65], [-3.4, -1.5, 23.78], [-5.88, -2.35, 24.56], [-6.58, 1.75, 24.81], [-0.07, -0.03, 24.44], [-7.6, 2.14, 38.05], [-2.55, 5.04, 37.38], [-9.02, 0.48, 36.44], [-2.67, 4.98, 34.89], [-9.13, 0.43, 34.05], [-7.75, 2.08, 33.24], [-9.22, 0.37, 31.64], [-7.84, 2.05, 30.83], [-2.8, 4.93, 29.97], [-5.32, -4.16, 28.44], [-7.07, -0.08, 27.51], [-9.35, 0.3, 27.02], [-0.82, 0.89, 38.05], [-3.59, -2.41, 37.38], [-2.24, -0.76, 36.44], [-3.72, -2.46, 34.89], [-2.35, -0.81, 34.05], [-0.96, 0.84, 33.24], [-2.43, -0.86, 31.64], [-1.06, 0.79, 30.83], [-3.84, -2.48, 29.97], [-1.19, 0.77, 28.45], [-2.93, 4.83, 27.51], [-2.56, -0.93, 26.88], [-8.13, -1.59, 38.05], [-3.07, 1.31, 37.38], [-1.71, 2.96, 36.44], [-3.19, 1.26, 34.89], [-1.82, 2.91, 34.05], [-8.27, -1.64, 33.24], [-1.92, 2.87, 31.63], [-8.36, -1.69, 30.82], [-3.34, 1.19, 30.01], [-8.42, -1.8, 28.45], [-7.61, -3.83, 27.57], [-2.01, 2.81, 26.73], [-4.47, -0.35, 38.05], [-7.24, -3.65, 37.38], [-5.89, -2.0, 36.44], [-7.37, -3.7, 34.89], [-6.0, -2.05, 34.05], [-4.62, -0.4, 33.24], [-6.09, -2.09, 31.63], [-4.72, -0.43, 30.82], [-7.5, -3.78, 30.03], [-4.85, -0.44, 28.39], [-4.03, -2.5, 27.54], [-6.26, -2.15, 26.73], [-3.95, 3.38, 38.05], [-6.72, 0.07, 37.38], [-5.37, 1.72, 36.44], [-6.85, 0.02, 34.89], [-5.48, 1.67, 34.05], [-4.1, 3.32, 33.24], [-5.58, 1.64, 31.63], [-4.17, 3.28, 30.82], [-7.0, -0.02, 29.98], [-4.23, 3.17, 28.42], [-3.44, 1.16, 27.43], [-5.71, 1.65, 26.79]], "relaxed_positions_A": [[-2.55, 1.13, 7.17], [-6.3, -0.64, 6.75], [-1.96, 3.33, 7.18], [-7.1, -3.77, 7.67], [-2.65, 4.77, 7.94], [-9.09, -0.34, 8.28], [-1.23, 0.96, 9.0], [-7.81, -4.0, 9.27], [-6.11, -1.83, 9.49], [-8.67, -2.6, 9.99], [-3.9, 1.64, 10.37], [-7.84, -0.41, 10.43], [-2.61, 3.28, 11.59], [-1.26, 1.26, 11.67], [-9.63, -0.7, 12.07], [-7.01, -1.48, 12.43], [-7.83, -5.49, 12.8], [-3.96, 1.94, 13.13], [-9.09, -3.07, 13.66], [-7.83, -1.84, 13.99], [-0.82, 0.36, 14.36], [-8.65, -0.42, 14.72], [-6.57, -2.38, 15.14], [-2.61, 1.81, 15.17], [-2.61, 5.46, 16.36], [-9.09, -2.75, 16.39], [-4.4, 1.49, 16.81], [-1.79, 0.71, 17.17], [-7.83, -3.3, 17.54], [-6.57, -2.06, 17.87], [-9.09, -0.88, 18.39], [-2.61, 0.36, 18.72], [-8.65, -3.65, 19.09], [-3.43, 1.77, 19.46], [-6.59, -0.2, 19.88], [-2.61, 4.0, 19.89], [-7.82, -4.73, 21.08], [-9.13, -0.54, 21.13], [-6.98, -2.53, 21.56], [-1.76, 2.87, 21.89], [-7.84, -1.11, 22.24], [-1.42, 0.21, 22.56], [-3.96, 1.43, 23.19], [-2.63, 2.6, 23.44], [-8.62, -1.47, 23.77], [-3.42, 4.09, 23.97], [-1.57, 1.98, 24.76], [-5.16, -0.1, 24.42], [-7.77, 1.13, 7.17], [-1.08, -0.64, 6.75], [-4.57, -2.88, 7.18], [-4.49, 2.44, 7.67], [-5.26, -1.44, 7.94], [-3.87, -0.34, 8.28], [-6.45, 0.96, 9.0], [-5.2, 2.21, 9.27], [-3.5, 4.37, 9.49], [-3.45, -2.6, 9.99], [-6.51, -4.57, 10.37], [-2.61, -0.41, 10.43], [-5.22, -2.92, 11.59], [-6.48, 1.26, 11.67], [-4.4, -0.7, 12.07], [-4.4, 4.72, 12.43], [-5.22, 0.71, 12.8], [-6.57, -4.26, 13.13], [-6.48, 3.13, 13.66], [-2.61, -1.84, 13.99], [-6.04, 0.36, 14.36], [-3.43, -0.42, 14.72], [-3.96, 3.82, 15.14], [-7.83, 1.81, 15.17], [-5.22, -0.74, 16.36], [-3.87, -2.75, 16.39], [-7.01, -4.71, 16.81], [-7.01, 0.71, 17.17], [-5.22, 2.91, 17.54], [-3.96, 4.14, 17.87], [-3.87, -0.88, 18.39], [-7.83, 0.36, 18.72], [-6.04, 2.55, 19.09], [-6.04, -4.43, 19.46], [-1.36, -0.18, 19.87], [-5.21, -2.21, 19.94], [-5.22, 1.46, 21.08], [-3.89, -0.57, 21.16], [-4.41, 3.69, 21.45], [-4.37, -3.35, 22.04], [-2.59, -1.12, 22.26], [-6.58, 0.12, 22.6], [-6.51, -4.81, 23.28], [-5.14, -3.71, 23.62], [-3.4, -1.46, 23.79], [-5.88, -2.32, 24.49], [-6.63, 1.75, 24.8], [-0.07, -0.01, 24.43], [-7.62, 2.15, 38.09], [-2.56, 5.05, 37.42], [-9.04, 0.49, 36.48], [-2.69, 5.0, 34.93], [-9.15, 0.45, 34.09], [-7.77, 2.1, 33.28], [-9.23, 0.38, 31.67], [-7.86, 2.06, 30.86], [-2.83, 4.97, 30.0], [-5.34, -4.16, 28.41], [-7.05, -0.04, 27.58], [-9.35, 0.29, 27.02], [-0.83, 0.91, 38.09], [-3.61, -2.39, 37.42], [-2.25, -0.75, 36.48], [-3.73, -2.45, 34.93], [-2.36, -0.79, 34.09], [-0.98, 0.86, 33.28], [-2.45, -0.87, 31.67], [-1.08, 0.81, 30.87], [-3.89, -2.48, 29.98], [-1.2, 0.81, 28.41], [-2.93, 4.87, 27.64], [-2.55, -0.94, 26.9], [-8.14, -1.57, 38.09], [-3.09, 1.33, 37.42], [-1.73, 2.97, 36.48], [-3.21, 1.28, 34.93], [-1.84, 2.93, 34.09], [-8.29, -1.62, 33.28], [-1.94, 2.9, 31.65], [-8.36, -1.67, 30.85], [-3.34, 1.19, 30.05], [-8.43, -1.77, 28.48], [-7.6, -3.79, 27.59], [-2.07, 2.89, 26.77], [-4.49, -0.33, 38.09], [-7.26, -3.63, 37.42], [-5.91, -1.99, 36.48], [-7.39, -3.69, 34.93], [-6.02, -2.04, 34.09], [-4.64, -0.38, 33.28], [-6.12, -2.08, 31.66], [-4.74, -0.43, 30.86], [-7.51, -3.79, 30.04], [-4.83, -0.42, 28.38], [-4.05, -2.49, 27.58], [-6.3, -2.09, 26.75], [-3.97, 3.39, 38.09], [-6.74, 0.09, 37.42], [-5.39, 1.73, 36.48], [-6.87, 0.03, 34.93], [-5.5, 1.69, 34.09], [-4.11, 3.34, 33.28], [-5.59, 1.66, 31.65], [-4.19, 3.29, 30.86], [-7.0, 0.0, 30.0], [-4.26, 3.19, 28.49], [-3.41, 1.2, 27.54], [-5.65, 1.7, 26.81]], "largest_force_eV_per_A": 0.044}, "run_times": ["structure search with the learned potential PET-MAD and D3 (156 atoms): 363 s on 16 vCPUs (AMD EPYC).", "r²SCAN+rVV10 potentials and edges of a bulk crystal in our DFT code (12 atoms): 8 s on 16 vCPUs (Intel Xeon).", "HSE06 band edges of a bulk crystal in our DFT code (12 atoms): 14 s on 16 vCPUs (AMD EPYC).", "r²SCAN+rVV10 relaxation of a slab in our DFT code, 3 runs (60 to 156 atoms): 172 to 1,123 s each on 16 vCPUs (Intel Xeon).", "r²SCAN+rVV10 single point of a slab in our DFT code (156 atoms): 373 s on 60 vCPUs (Intel Xeon).", "r²SCAN+rVV10 single point of a slab in our DFT code, 2 runs (60 to 96 atoms): 94 to 183 s each on 16 vCPUs (Intel Xeon)."]}